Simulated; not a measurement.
{"series": "O replaced by 2 F, on bare amorphous HfO₂", "what_changes": "the coverage", "about": "These values are gathered from the members' own records, and the series may have further members that aren't given here. A pair of members is compared in the methods that have both. The methods disagree on it if two put it in opposite orders, each by more than any stated margin, and it's otherwise too close to tell if one is within that margin. Signs are counted likewise. A percentage is null where the mean size is within the margin. Agreement between methods doesn't show that they're right.", "quantities": [{"quantity": "the mean energy of O(surface) + 2 HF(g) → 2 F(surface) + H₂O(g), in eV", "methods_and_checks": ["r²SCAN+rVV10, on the lowest structures that a search on learned potentials and DFT's relaxations found. A mean or a change counts from the starting surface. RPBE, rev-vdW-DF2 and HSE06 are single points on the r²SCAN+rVV10 structures and lattice, and of those only rev-vdW-DF2 has dispersion. The cell keeps the untreated lattice, so a modified layer can be strained. Energies have no zero-point, thermal or spin–orbit terms, and none is a barrier. These values haven't been checked against measurements."], "members": [{"member": "0.8 per nm²", "note": "The added atoms lie on the surface, and break none of its back bonds.", "r²SCAN+rVV10": -3.09, "RPBE": -2.4, "rev-vdW-DF2": -2.78, "HSE06": -2.85}, {"member": "2.5 per nm²", "note": "Back bonds broken in the cell, besides those of the atoms that were exchanged: 3. Added atoms that lie beneath a neighbour: 0. Atoms other than H, N, O, S and halogens that lie over 1.2 Å from the starting places that they best match: 1 Hf (up to 1.6 Å). New bonds among the surface's own atoms: 2 Hf–O.", "r²SCAN+rVV10": -2.48, "RPBE": -1.97, "rev-vdW-DF2": -2.23, "HSE06": -2.26}, {"member": "5.0 per nm²", "note": "Back bonds broken in the cell, besides those of the atoms that were exchanged: 1. Added atoms that lie beneath a neighbour: 1. Atoms other than H, N, O, S and halogens that lie over 1.2 Å from the starting places that they best match: 1 Hf (up to 3.5 Å). New bonds among the surface's own atoms: 1 Hf–O.", "r²SCAN+rVV10": -2.17, "RPBE": -1.64, "rev-vdW-DF2": -1.92, "HSE06": -1.92}, {"member": "7.5 per nm²", "note": "Back bonds broken in the cell, besides those of the atoms that were exchanged: 1. Added atoms that lie beneath a neighbour: 5. Atoms other than H, N, O, S and halogens that lie over 1.2 Å from the starting places that they best match: 1 Hf (up to 1.5 Å). Its own record lists a doubt.", "r²SCAN+rVV10": -1.96, "RPBE": -1.42, "rev-vdW-DF2": -1.7, "HSE06": -1.69}, {"member": "10.0 per nm²", "note": "Back bonds broken in the cell, besides those of the atoms that were exchanged: 1. Added atoms that lie beneath a neighbour: 5. Atoms other than H, N, O, S and halogens that lie over 1.2 Å from the starting places that they best match: 2 Hf (up to 1.7 Å). Its own record lists a doubt.", "r²SCAN+rVV10": -1.81, "RPBE": -1.28, "rev-vdW-DF2": -1.55, "HSE06": -1.55}], "agreement": {"margin": 0.03, "all methods": {"on_each_member's_sign": {"agree": 5, "disagree": 0}, "on_each_pair's_order": {"agree": 10, "disagree": 0}}, "RPBE against r²SCAN+rVV10": {"on_each_member's_sign": {"agree": 5, "disagree": 0}, "on_each_pair's_order": {"agree": 10, "disagree": 0}, "mean_difference": 0.56, "mean_absolute_difference_as_percent_of_the_mean_size": 24.3, "mean_absolute_difference_in_changes_between_members_as_percent_of_their_mean_size": 12.0}, "rev-vdW-DF2 against r²SCAN+rVV10": {"on_each_member's_sign": {"agree": 5, "disagree": 0}, "on_each_pair's_order": {"agree": 10, "disagree": 0}, "mean_difference": 0.266, "mean_absolute_difference_as_percent_of_the_mean_size": 11.6, "mean_absolute_difference_in_changes_between_members_as_percent_of_their_mean_size": 4.2}, "HSE06 against r²SCAN+rVV10": {"on_each_member's_sign": {"agree": 5, "disagree": 0}, "on_each_pair's_order": {"agree": 10, "disagree": 0}, "mean_difference": 0.248, "mean_absolute_difference_as_percent_of_the_mean_size": 10.8, "mean_absolute_difference_in_changes_between_members_as_percent_of_their_mean_size": 3.9}}}, {"quantity": "the rise of the vacuum level over the slab's inside, in eV", "methods_and_checks": [{"for": ["0.8 per nm²"], "about": "r²SCAN+rVV10, on the lowest structures that a search on learned potentials and DFT's relaxations found. A mean or a change counts from the starting surface. RPBE, rev-vdW-DF2 and HSE06 are single points on the r²SCAN+rVV10 structures and lattice, and of those only rev-vdW-DF2 has dispersion. The cell keeps the untreated lattice, so a modified layer can be strained. Energies have no zero-point, thermal or spin–orbit terms, and none is a barrier. These values haven't been checked against measurements."}, {"for": ["2.5 per nm²", "5.0 per nm²", "7.5 per nm²", "10.0 per nm²"], "about": "r²SCAN+rVV10, on the lowest structures that a search on learned potentials and DFT's relaxations found. A mean or a change counts from the starting surface. RPBE, rev-vdW-DF2 and HSE06 are single points on the r²SCAN+rVV10 structures and lattice, and of those only rev-vdW-DF2 has dispersion. The cell keeps the untreated lattice, so a modified layer can be strained. Energies have no zero-point, thermal or spin–orbit terms, and none is a barrier. These values haven't been checked against measurements. A rebuilt layer's shift of levels depends on the structure that its search ended in, which all the methods share. In 76 such layers a second search moved it by a mean 22% (0.24 eV) in r²SCAN+rVV10, and by up to 2 eV, with a change of sign. It moved 78 plain overlayers' shifts by a mean 4%, and seven of those by 0.05 to 0.5 eV."}], "members": [{"member": "0.8 per nm²", "r²SCAN+rVV10": 0.3, "RPBE": 0.29, "rev-vdW-DF2": 0.28, "HSE06": 0.32}, {"member": "2.5 per nm²", "r²SCAN+rVV10": 0.16, "RPBE": 0.17, "rev-vdW-DF2": 0.16, "HSE06": 0.15}, {"member": "5.0 per nm²", "r²SCAN+rVV10": 0.78, "RPBE": 0.77, "rev-vdW-DF2": 0.74, "HSE06": 0.84}, {"member": "7.5 per nm²", "note": "Its own record lists a doubt.", "r²SCAN+rVV10": 1.62, "RPBE": 1.57, "rev-vdW-DF2": 1.52, "HSE06": 1.74}, {"member": "10.0 per nm²", "note": "Its own record lists a doubt.", "r²SCAN+rVV10": 1.83, "RPBE": 1.77, "rev-vdW-DF2": 1.71, "HSE06": 1.99}], "agreement": {"margin": 0.03, "all methods": {"on_each_member's_sign": {"agree": 5, "disagree": 0}, "on_each_pair's_order": {"agree": 10, "disagree": 0}}, "RPBE against r²SCAN+rVV10": {"on_each_member's_sign": {"agree": 5, "disagree": 0}, "on_each_pair's_order": {"agree": 10, "disagree": 0}, "mean_difference": -0.024, "mean_absolute_difference_as_percent_of_the_mean_size": 3.0, "mean_absolute_difference_in_changes_between_members_as_percent_of_their_mean_size": 3.9}, "rev-vdW-DF2 against r²SCAN+rVV10": {"on_each_member's_sign": {"agree": 5, "disagree": 0}, "on_each_pair's_order": {"agree": 10, "disagree": 0}, "mean_difference": -0.056, "mean_absolute_difference_as_percent_of_the_mean_size": 6.0, "mean_absolute_difference_in_changes_between_members_as_percent_of_their_mean_size": 6.9}, "HSE06 against r²SCAN+rVV10": {"on_each_member's_sign": {"agree": 5, "disagree": 0}, "on_each_pair's_order": {"agree": 10, "disagree": 0}, "mean_difference": 0.07, "mean_absolute_difference_as_percent_of_the_mean_size": 7.9, "mean_absolute_difference_in_changes_between_members_as_percent_of_their_mean_size": 9.4}}}, {"quantity": "the energy to take off HfF₄(g), in eV", "methods_and_checks": ["r²SCAN+rVV10. Each value is one local removal from the lowest structure that a search found, with ligands from within 5 Å. What stays behind was only relaxed, so a value is an upper bound, and can jump by several eV between members with the atom that was within reach and how well its hole heals. All the methods share those structures, so their agreement doesn't make such a jump a trend in etching. None has been checked against a measurement. RPBE, rev-vdW-DF2 and HSE06 are single points on the r²SCAN+rVV10 structures and lattice, and of those only rev-vdW-DF2 has dispersion. The cell keeps the untreated lattice, so a modified layer can be strained. Energies have no zero-point, thermal or spin–orbit terms, and none is a barrier."], "members": [{"member": "2.5 per nm²", "note": "Bonds cut: 3 Hf–O and 5 Hf–F. It had 4 of its 4 ligands, but by the net change it left 1 of those behind, and took 1 from other atoms.", "r²SCAN+rVV10": 6.19, "RPBE": 3.93, "rev-vdW-DF2": 5.35, "HSE06": 5.3}, {"member": "5.0 per nm²", "note": "Bonds cut: 5 Hf–F. It had 4 of its 4 ligands already.", "r²SCAN+rVV10": 3.65, "RPBE": 1.1, "rev-vdW-DF2": 2.84, "HSE06": 2.46}, {"member": "7.5 per nm²", "note": "Bonds cut: 7 Hf–F. It had 4 of its 4 ligands, but by the net change it left 1 of those behind, and took 1 from other atoms. Its own record lists a doubt.", "r²SCAN+rVV10": 3.69, "RPBE": 0.57, "rev-vdW-DF2": 2.68, "HSE06": 2.28}, {"member": "10.0 per nm²", "note": "Bonds cut: 6 Hf–F. It had 4 of its 4 ligands already. Its own record lists a doubt.", "r²SCAN+rVV10": 2.7, "RPBE": -0.15, "rev-vdW-DF2": 1.79, "HSE06": 1.37}], "agreement": {"margin": 0.03, "all methods": {"on_each_member's_sign": {"agree": 3, "disagree": 1}, "on_each_pair's_order": {"agree": 5, "disagree": 1}}, "RPBE against r²SCAN+rVV10": {"on_each_member's_sign": {"agree": 3, "disagree": 1}, "on_each_pair's_order": {"agree": 5, "disagree": 1}, "mean_difference": -2.7, "mean_absolute_difference_as_percent_of_the_mean_size": 66.4, "mean_absolute_difference_in_changes_between_members_as_percent_of_their_mean_size": 27.4}, "rev-vdW-DF2 against r²SCAN+rVV10": {"on_each_member's_sign": {"agree": 4, "disagree": 0}, "on_each_pair's_order": {"agree": 5, "disagree": 1}, "mean_difference": -0.893, "mean_absolute_difference_as_percent_of_the_mean_size": 22.0, "mean_absolute_difference_in_changes_between_members_as_percent_of_their_mean_size": 6.4}, "HSE06 against r²SCAN+rVV10": {"on_each_member's_sign": {"agree": 4, "disagree": 0}, "on_each_pair's_order": {"agree": 5, "disagree": 1}, "mean_difference": -1.21, "mean_absolute_difference_as_percent_of_the_mean_size": 29.7, "mean_absolute_difference_in_changes_between_members_as_percent_of_their_mean_size": 16.2}}}]}